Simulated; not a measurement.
{"title": "Rh dissolved in Ta₂AlC", "series": ["Guests in Ta₂AlC, between the sites", "Guests in Ta₂AlC, on the Al site", "Guests in Ta₂AlC, on the C site", "Guests in Ta₂AlC, on the Ta site", "Rh in conducting carbides, between the sites", "Rh in conducting carbides, on a metal's site", "Rh in conducting carbides, on a non-metal's site"], "method": "Plane-wave PAW DFT in our DFT code, in a neutral periodic cell of the ideal crystal, of fixed size, at 0 K, with no zero-point energy or spin–orbit coupling. The learned potential PET-OMat-S 1.0 proposed starting structures, and gives none of the values. r²SCAN relaxed them with quicker settings: a 2×2×2 k-mesh, a smearing of 0.2 eV, coarser grids, larger cores for a host's late metals, and plane waves that fade out around 390 eV. r²SCAN's energies are single points at those structures, on a 6×6×5 mesh (interpolated from a coarser one) with that cutoff at 450 eV and a search for lower electronic and magnetic states, and are extrapolated from a smearing of 0.1 eV to none. PBEsol, RPBE and optB86b-vdW gave single points on the coarse mesh, with spin only where r²SCAN has moments and with those structures stretched to each one's own lattice, and take r²SCAN's correction for the mesh. Tantalum has 13 valence electrons.", "definitions": "A solution energy is that of putting one guest atom in the crystal, and is positive where that costs energy. The guest comes from face-centred cubic Rh. A removed host atom joins its own pure element (body-centred cubic Ta; face-centred cubic Al; diamond), so energies for different sites aren't for one equilibrium. A relaxation volume is by how much the defect would swell the crystal at a fixed shape (which the bulk modulus also assumes), from the cell's pressure. The strain energy is roughly what that swelling would take off the solution energy, and hasn't been taken off.", "known_errors": "These solution energies haven't been checked against measurements. In tests, a final mesh 1.6 times as dense moved 9 solution energies by 0.03 eV on average (0.9% of their size, and 0.06 eV at most). Cells of twice the size moved 15 solution energies by 0.05 eV on average (1.4% of their size, and 0.19 eV at most). VASP in our DFT code's place moved 9 solution energies by 0.01 eV on average (0.3% of their size, and 0.03 eV at most).", "doubts": ["Some of these results are doubtful; see the notes after them."], "host": {"name": "Ta₂AlC", "structure": "layered MAX phase", "space_group": "P6_3/mmc (194)", "r²SCAN lattice constants, Å": [3.076, 3.076, 13.93], "r²SCAN bulk modulus, GPa": 205, "supercell": "128 sites, at least 12.3 Å from their images", "formation energy, eV per atom": {"r²SCAN": -0.62, "PBEsol": -0.58, "RPBE": -0.56, "optB86b-vdW": -0.57}}, "sites": {"on the Ta site": {"solution energy, eV": {"against pure Ta": {"r²SCAN": 1.6, "PBEsol": 1.66, "RPBE": 1.48, "optB86b-vdW": 1.57}}, "agreement": "r²SCAN, PBEsol, RPBE and optB86b-vdW put it from 1.48 to 1.66 eV, a spread of 11% of r²SCAN's value.", "in r²SCAN": {"guest's nearest atoms' distances, Å": {"C": [2.3, 2.3, 2.3], "Al": [2.61, 2.62, 2.63]}, "guest's moment, μB": 0.0, "relaxation volume, Å³": -2.0, "those distances in the perfect crystal, Å": {"C": [2.18, 2.18, 2.18]}, "guest's distance from the site, Å": 0.22, "largest move of a host atom, Å": 0.08, "strain energy of the fixed cell, eV": 0.0, "atoms around the guest (x y z from it, Å)": "C 0.00 -1.77 -1.46; C 1.54 0.90 -1.45; C -1.54 0.90 -1.45; Al 1.47 -0.84 1.99; Al -1.47 -0.84 1.99; Al 0.00 1.72 1.99; Ta 1.52 -2.64 -0.24; Ta -1.52 -2.64 -0.24; Ta 3.05 0.02 -0.24; Ta -3.05 0.02 -0.24; Ta 1.53 2.65 -0.23; Ta -1.53 2.65 -0.23; Ta 1.51 -0.85 -2.71; Ta -1.52 -0.85 -2.71; Ta 0.00 1.77 -2.70"}}, "on the Al site": {"solution energy, eV": {"against pure Al": {"r²SCAN": 0.35, "PBEsol": 0.39, "RPBE": 0.21, "optB86b-vdW": 0.36}}, "agreement": "r²SCAN, PBEsol, RPBE and optB86b-vdW put it from 0.21 to 0.39 eV, a spread of 51% of r²SCAN's value.", "in r²SCAN": {"guest's nearest atoms' distances, Å": {"Al": [2.7, 2.7, 2.92, 2.92, 3.26, 3.26], "Ta": [2.8, 2.8, 2.8, 2.8, 3.05, 3.05]}, "guest's moment, μB": 0.0, "relaxation volume, Å³": 1.5, "those distances in the perfect crystal, Å": {"Ta": [2.85, 2.85, 2.85, 2.85, 2.85, 2.85], "Al": [3.08, 3.08, 3.08, 3.08, 3.08, 3.08]}, "guest's distance from the site, Å": 0.3, "largest move of a host atom, Å": 0.17, "strain energy of the fixed cell, eV": 0.0, "atoms around the guest (x y z from it, Å)": "Al -1.47 2.26 0.00; Al 1.47 2.26 0.00; Ta -1.53 0.57 2.28; Ta -1.53 0.57 -2.28; Ta 1.53 0.57 -2.28; Ta 1.53 0.57 2.28; Al -2.91 -0.33 0.00; Al 2.91 -0.33 0.00; Ta 0.00 -2.07 -2.24; Ta 0.00 -2.07 2.24; Al 1.48 -2.90 0.00; Al -1.48 -2.90 0.00"}}, "on the C site": {"solution energy, eV": {"against pure C": {"r²SCAN": 5.84, "PBEsol": 5.82, "RPBE": 5.51, "optB86b-vdW": 5.69}}, "agreement": "r²SCAN, PBEsol, RPBE and optB86b-vdW put it from 5.51 to 5.84 eV, a spread of 6% of r²SCAN's value.", "in r²SCAN": {"guest's nearest atoms' distances, Å": {"C": [2.16, 2.22], "Ta": [2.57], "Al": [2.75]}, "guest's moment, μB": 0.0, "relaxation volume, Å³": 9.7, "those distances in the perfect crystal, Å": {"Ta": [2.18, 2.18, 2.18, 2.18, 2.18, 2.18]}, "guest's distance from the site, Å": 2.02, "largest move of a host atom, Å": 2.44, "strain energy of the fixed cell, eV": 0.03, "atoms around the guest (x y z from it, Å)": "C -1.64 -0.78 1.17; C -0.13 1.87 1.19; Ta -0.78 1.15 -2.16; Al -0.04 -1.55 -2.27; Ta 1.44 -2.46 0.03; Ta 2.95 0.06 -0.01; Ta 1.39 0.98 2.45; Ta -0.13 -1.67 2.47; Ta -1.61 -2.51 -0.05; Ta 1.36 2.70 -0.10; Ta -1.64 0.97 2.41; Al 1.78 0.96 -2.33; Ta -3.19 0.12 -0.09; Ta -1.63 2.80 -0.03"}}, "added, as an interstitial": {"solution energy, eV": {"r²SCAN": 0.21, "PBEsol": 0.33, "RPBE": 0.28, "optB86b-vdW": 0.3}, "agreement": "r²SCAN, PBEsol, RPBE and optB86b-vdW put it from 0.21 to 0.33 eV, a spread of 57% of r²SCAN's value.", "in r²SCAN": {"form": "The guest lies off the sites, 1.76 Å from the nearest.", "guest's nearest atoms' distances, Å": {"Al": [2.25, 2.25, 2.25], "Ta": [2.84, 2.84, 2.84, 2.84, 2.85, 2.85]}, "guest's moment, μB": 0.0, "relaxation volume, Å³": 13.1, "atoms around the guest (x y z from it, Å)": "Al 0.00 -2.25 0.00; Al 1.93 1.17 0.00; Al -1.93 1.17 0.00; Ta -1.53 -0.88 2.23; Ta 1.53 -0.88 2.23; Ta -1.53 -0.88 -2.23; Ta 1.53 -0.88 -2.23; Ta 0.00 1.78 2.22; Ta 0.00 1.78 -2.22; C 0.00 0.02 3.48; C 0.00 0.02 -3.48", "strain energy of the fixed cell, eV": 0.06}}}, "notes_on_the_results": {"doubts": ["With the guest on the C site the whole cell distorts (its far half by 0.15 Å), so that energy may depend much on the cell's size."]}, "run_times": ["r²SCAN relaxation of the perfect supercell, in our DFT code (128 atoms): 80 s on 16 vCPUs (AMD EPYC).", "r²SCAN single points at the full cutoff, on the fine mesh with a search for lower electronic states, and on the coarse mesh, in our DFT code (128 atoms): 339 s on 32 vCPUs (AMD EPYC).", "single points in PBEsol, RPBE, optB86b-vdW, in our DFT code (128 atoms): 121 s on 8 vCPUs (AMD EPYC).", "relaxations of a reference crystal or molecule in each functional, in our DFT code, 10 runs (1 to 8 atoms): 5 to 43 s each on 8 vCPUs (AMD EPYC).", "a search for single sites' forms with the learned potential PET-OMat-S 1.0, which only proposes structures, 3 runs (128 atoms): 84 to 333 s each on 4 vCPUs (AMD EPYC).", "r²SCAN relaxations of one site, in our DFT code, 3 runs (128 atoms): 299 to 806 s each on 8 vCPUs (AMD EPYC 9755).", "r²SCAN single points at the full cutoff, on the fine mesh with a search for lower electronic states, and on the coarse mesh, in our DFT code, 6 runs (128 to 129 atoms): 34 to 54 s each on one H100.", "single points in PBEsol, RPBE, optB86b-vdW, in our DFT code, 4 runs (128 to 129 atoms): 13 to 21 s each on one H100.", "a search for forms and paths with the learned potential PET-OMat-S 1.0, which only proposes structures (129 atoms): 1,647 s on 8 vCPUs (AMD EPYC).", "a stretch of the search for the lowest path, which is many r²SCAN relaxations and elastic bands, in our DFT code (129 atoms): 466 s on one H100."]}